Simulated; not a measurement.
{"formula": "Y5AuGa4", "space_group": "P4/mmm", "property": "Bader charges", "method": {"name": "r²SCAN, with Bader's analysis of the density", "program": "our DFT code", "known_error": "In our tests on over 100 crystals, our DFT code's and VASP's mean charges of an element differed by 0.01 e in the median, and by about 0.3 e at most, in perchlorates, where our DFT code's match a calculation with all the electrons."}, "notes": ["Sites are numbered by element in the order of the structure's list, and are given only where an element's atoms differ by 0.05 e or more.", "A Bader charge is not an oxidation state: in a salt it's usually smaller, and in an alloy it also counts how the atoms share the space.", "Our own script averages the atoms' charges, and gives any maximum of the density on a bond between two like atoms of a non-metal or metalloid to those atoms.", "Electrons between the atoms, as in an electride, count as an atom's unless the density has a maximum there.", "The values leave out spin–orbit coupling."], "values": {"mean_charges_e": {"Y": 1.52, "Au": -1.77, "Ga": -1.45}, "charges_of_unlike_sites_e": {"Y1": 1.44, "Y2": 1.45, "Y3": 1.62, "Ga1": -1.43, "Ga2": -1.48}, "mean_basin_volumes_Å3": {"Y": 16.9, "Au": 30.6, "Ga": 28.2}}, "structure": {"cell": {"a": 3.575, "c": 17.835}, "sites": [["Y", "1a", 0, 0, 0], ["Y", "2g", 0, 0, 0.1993], ["Y", "2g", 0, 0, 0.3997], ["Au", "1d", 0.5, 0.5, 0.5], ["Ga", "2h", 0.5, 0.5, 0.0989], ["Ga", "2h", 0.5, 0.5, 0.2984]], "relaxed_in": "r²SCAN", "starting_structure": "a guess, made by putting other elements into a known structure and scaling its cell"}, "ground_state": {"method": "r²SCAN", "program": "our DFT code", "energy_above_hull_meV_per_atom": 104, "magnetic_order": "none"}, "run_times": {"this_property": ["Our DFT code, r²SCAN single point with Bader charges (10 atoms, 392 k-points): 28 s on 4 vCPUs (AMD EPYC)."]}}